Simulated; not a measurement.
{"formula": "BaSrTi2O6", "space_group": "Fm-3m", "property": "relaxed structure and ground state", "method": {"name": "AM05", "program": "VASP 6.6.1", "in_general": "The crystal is relaxed with density functional theory in VASP, a plane-wave PAW code, using AM05, a GGA functional, with spin. DFT starts from a learned potential's guess (PET-MAD or PET-OMat) where that lies near the starting structure, and from the starting structure too where the guess goes far. A few collinear magnetic orders are tried wherever a moment survives, and the relaxation keeps the starting symmetry unless such an order lowers it. All this is at 0 K, for perfectly ordered crystals, without zero-point energy, spin–orbit coupling, a Hubbard U or long-range dispersion forces. VASP gives the energies, forces and stresses, and our own optimiser moves the atoms and the cell, with the stress corrected for the finite cutoff.", "caveats": ["The real crystal has Ba and Sr at random. This is an ordered cubic model of it, in which they alternate."]}, "values": {"volume_Å3_per_atom": 12.21, "density_g_per_cm3": 5.66, "band_gap_eV": 1.81, "least_direct_gap_eV": 1.81, "magnetic_order": "none"}, "structure": {"cell": {"a": 7.876}, "sites": [["Ba", "4a", 0, 0, 0], ["Sr", "4b", 0.5, 0.5, 0.5], ["Ti", "8c", 0.25, 0.25, 0.25], ["O", "24d", 0, 0.25, 0.25]], "relaxed_in": "AM05", "starting_structure": "a guess, made by putting Sr on some of the Ba sites of a supercell of BaTiO3", "before_relaxation": {"space_group": "Fm-3m", "cell": {"a": 7.899}, "sites": [["Ba", "4a", 0, 0, 0], ["Sr", "4b", 0.5, 0.5, 0.5], ["Ti", "8c", 0.25, 0.25, 0.25], ["O", "24d", 0, 0.25, 0.25]]}}, "notes_on_the_results": {"notes": ["Relaxed BaSrTi₂O₆: space group Fm-3m, 10 atoms in the primitive cell, 12.21 Å³ per atom, 5.66 g/cm³", "Neighbours: Ba has 12 O at 2.78 Å [BaO₁₂ cuboctahedron]. Sr has 12 O at 2.78 Å [SrO₁₂ cuboctahedron]. Ti has 6 O at 1.97 Å [TiO₆ octahedron]. O has 2 Ti at 1.97 Å (180° apart), 2 Ba at 2.78 Å and 2 Sr at 2.78 Å. The shortest Ba–Ti distance is 3.41 Å, Sr–Ti 3.41 Å, Ba–Sr 3.94 Å and Ti–Ti 3.94 Å.", "Elemental O couldn't be calculated in AM05, so there is no formation energy.", "Magnetism: no moments survive from a start with parallel spins.", "Band gap (AM05): 1.81 eV, direct, at Γ."]}, "run_times": {"this_calculation": ["The learned potential PET-MAD, first guess at the structure, which DFT may not use (10 atoms): 14 s on 4 vCPUs (AMD EPYC).", "VASP, AM05 single point, 2 runs (10 atoms): 32 s (4×4×4 k-mesh, spin-polarised, light settings) and 38 s (6×6×6 k-mesh) on 16 vCPUs.", "The learned potential PET-OMat, finite-difference Hessian to precondition DFT's relaxation (10 atoms): 14 s on 4 vCPUs (AMD EPYC).", "VASP, AM05 relaxation (10 atoms, 4×4×4 k-mesh, 3 steps): 63 s on 16 vCPUs (AMD EPYC).", "VASP, AM05 single point with band energies (10 atoms, 4×4×4 k-mesh, bands at 34 k-points): 30 s on 16 vCPUs (Intel Xeon).", "Together these used 45 vCPU-minutes."]}}